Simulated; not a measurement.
{"formula": "Ba3YScS6", "space_group": "R-3c", "property": "band gap", "method": {"name": "HSE06, without phonons or spin–orbit coupling, but for the values that name the coupling", "program": "dft", "known_error": "In our tests on 150 semiconductors to which it gave 1 to 4 eV, HSE06 missed the measured gap by 0.3 eV on average, and was up to about 1 eV too narrow in ionic ones."}, "notes": ["HSE06's band edges were sought on its k-mesh, at points where the ground state's bands lie at or near their edges, and where its own levels pointed to a narrower gap. So a place that symmetry doesn't fix is usually taken from those bands, and is only rough.", "Coordinates of k are in the reciprocal axes of the conventional cell."], "structure": {"cell": {"a": 12.074, "c": 13.773}, "sites": [["Ba", "18e", 0.377, 0, 0.25], ["Y", "6a", 0, 0, 0.25], ["Sc", "6b", 0, 0, 0], ["S", "36f", 0.0244, 0.1798, 0.3847]], "relaxed_in": "r²SCAN+rVV10", "starting_structure": "a guess, made by putting other elements into another crystal's structure, and relaxing or resizing it with learned potentials"}, "values": {"band_gap_eV": 3.03, "gap_type": "indirect", "valence_top_at": "Γ", "conduction_bottom_at": "near k = (0.33, 0.33, 0)", "least_direct_gap_eV": 3.09, "least_direct_gap_at": "near k = (0.25, 0.25, 0)", "band_gap_with_spin_orbit_eV": 3.0}, "ground_state": {"method": "r²SCAN+rVV10", "program": "dft", "energy_above_hull_meV_per_atom": 0, "band_gap_eV": 2.38, "magnetic_order": "none"}, "notes_on_the_results": {"notes": ["The gap with spin–orbit coupling is HSE06's, less the 0.03 eV that the coupling takes from the gap in r²SCAN on this structure."]}, "run_times": {"this_property": ["HSE06 single point with band energies (22 atoms, 3×3×3 k-mesh, bands at 4 k-points): 70 s on 16 vCPUs (AMD EPYC).", "r²SCAN single point, 2 runs (22 atoms): 11 s (3×3×3 k-mesh) and 18 s (80 k-points) on 4 vCPUs (AMD EPYC).", "r²SCAN single point with band energies, 3 runs (22 atoms, 3×3×3 k-mesh): from 11 s (bands at 19 k-points) to 16 s (bands at 25 k-points) on 16 vCPUs, summing to 39 s.", "r²SCAN+SOC single point with band energies (22 atoms, 3×3×3 k-mesh, with a search for the band edges over many further k-points): 24 s on 16 vCPUs (AMD EPYC).", "Together these used 37 vCPU-minutes.", "Of these, the runs added for a study of the band edges with spin–orbit coupling (methods run: r²SCAN, r²SCAN+SOC) used 19 vCPU-minutes.", "A calculation may also rest on runs that weren't added for it."]}}